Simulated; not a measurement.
{"property": "how strain changes a point defect's energies", "host": "crystalline InGaZnO4 with Ga and Zn ordered", "formula": "InGaZnO4", "defect": "N on a site of O paired with a vacancy of Zn", "symbol": "N_O–v_Zn", "method": "Plane-wave PAW DFT, in a supercell of 168 sites with one k-point away from Γ, Gaussian smearing of 0.01 eV and no symmetry, at 0 K and without vibrations, dispersion or spin–orbit coupling. Each charge starts from its own lowest site, structure and spin, which a search of many sites, rebonded shapes and random moves had found in r²SCAN and HSE06, without strain and with an older build. HSE06 relaxed the atoms to 0.005 eV/Å without strain, and to 0.01 at each strain of the series. DD-r²SCAN and r²SCAN each moved the atoms again, without strain. Each method has its own lattice and elastic constants, and its cutoff's middle is 510 eV in HSE06, 570 eV in DD-r²SCAN and 570 eV in r²SCAN. DD-r²SCAN is a dielectric-dependent global hybrid on r²SCAN, whose 24.7% of exact exchange is the inverse of r²SCAN's optical permittivity. Each relaxed cell was searched for lower electronic states, with an open shell's net spin held. A strained one starts from the unstrained structure and magnetic order, so another form may come lower under strain. Dipoles come from the stress less the perfect supercell's, averaged over the defect's own symmetry. Charged formation energies have Kumagai and Oba's correction, with r²SCAN's static permittivity and its slope in the strain. Their dipoles take the band edge's own slope, in place of the program's estimated offset.", "known_error": "Against measurements, and as a share of their mean size, HSE06 missed the volumes of 12 dopants in Si, Ge, GaAs and diamond by 20% on average, the pressure shifts of 16 levels in Si, Ge, GaAs and InP by 19%, and the traceless dipoles of 6 defects in Si and diamond by 26%, with every clear sign right. Most of those levels' shifts are largely the band's own. No other host was checked, and so no oxide or nitride.", "definitions": "Strain and stress are positive in tension. The conventional cell's a lies along x and its b in the plane of x and y, and tensors are listed as xx, yy, zz, yz, xz and xy. The elastic dipole is minus the formation energy's slope in the strain, with the atoms' chemical potentials fixed. The relaxation volume is that energy's slope in the pressure, where 1 Å³ is 6.24 meV/GPa. It's the crystal's change of volume at a fixed number of sites. An atom's listed neighbours are only its nearest, and may leave out bonds that are over about a tenth longer. So these volumes and the series leave out the new site that a vacancy's atom may take elsewhere, which its formation volume and enthalpy would include. A charged defect's values depend on where its electrons go, and have the Fermi level tied to the valence band's top unless they name the conduction band. Where a strain splits either edge, dipoles and slopes take its mean, while the series takes the highest valence state and the lowest conduction one. Under biaxial strain the crystal is a film on the named plane with a free face, and under uniaxial stress a bar along the named direction with free sides, both by linear elasticity. The values hold only for the printed form and its copies under the host's symmetry. Any form on an unlike site or along an unlike bond wasn't strained, though it can lie close in energy and have slopes of the other sign.", "notes": ["By the search it can also take the charge +1, +2, +3 and +5, at which it wasn't strained.", "All the methods share a supercell and k-point that needn't have the host's symmetry. Where an unpaired electron has nearly equal orbitals to choose from, that can pick one or turn the dipole."], "host_crystal": {"space_group": "P2/m", "a_b_c_Å": {"HSE06": [5.751, 3.292, 8.862], "DD-r²SCAN": [5.718, 3.272, 8.774], "r²SCAN": [5.758, 3.296, 8.828]}, "β_in_HSE06_degrees": 103.1, "volume_per_atom_Å3": {"HSE06": 11.67, "DD-r²SCAN": 11.42, "r²SCAN": 11.65}, "bulk_modulus_GPa": {"HSE06": 171, "DD-r²SCAN": 189, "r²SCAN": 176}, "elastic_constants_in_HSE06_GPa": {"C11": 278, "C12": 146, "C13": 133, "C15": 8, "C22": 283, "C23": 132, "C25": -10, "C33": 206, "C35": 2, "C44": 73, "C46": -11, "C55": 71, "C66": 66}, "band_gap_eV": {"HSE06": 3.03, "DD-r²SCAN": 4.2, "r²SCAN": 1.79}, "gap_under_pressure_meV_per_GPa": {"HSE06": 23.1, "DD-r²SCAN": 23.0, "r²SCAN": 19.7}, "dipole_to_add_per_unit_charge_for_the_conduction_band_in_HSE06_eV": [6.1, 8.3, 1.0, 0.0, 0.0, 0.0]}, "states": [{"charge": -2, "net_spin_μB": 1, "structure_in_HSE06": {"point_group_within_0.04_Å": "m", "in_words": "One N has 2 Ga at 1.91 Å and 1 Zn at 1.96 Å, and lies on a site of O, which in the perfect crystal has 4 neighbours at a mean 2.04 Å. A site of Zn, which in the perfect crystal has 5 neighbours at a mean 2.06 Å, is empty, with 4 O at 2.05 to 2.17 Å and 1 N at 2.46 Å from its middle. The largest moments, in μB, are 0.80 on N.", "nearest_atoms_Å": ["N 0.05 0.00 -1.22", "Ga 0.98 1.66 -1.20", "Ga 0.98 -1.66 -1.21", "Zn -1.91 0.00 -1.23", "O -0.11 0.00 3.29", "O 1.05 -1.78 0.76", "O 1.05 1.77 0.77", "O -2.20 0.00 0.91"]}, "Bader_charges_and_volumes_in_HSE06": "N -1.16 e and 15.0 Å³; the perfect host's Ga +1.99 e and 8.0 Å³; the perfect host's In +1.98 e and 11.6 Å³; the perfect host's O -1.33 e and 13.1 Å³; the perfect host's Zn +1.35 e and 9.8 Å³", "elastic_dipole_eV": {"HSE06": [5.6, 7.8, -2.2, 0.0, -0.9, 0.0], "DD-r²SCAN": [5.5, 7.8, -3.2, 0.0, -0.6, 0.0], "r²SCAN": [3.6, 5.6, -4.6, 0.0, -0.2, 0.0]}, "relaxation_volume_Å3": {"HSE06": 1.9, "DD-r²SCAN": 1.5, "r²SCAN": 0.3}, "relaxation_volume_with_the_Fermi_level_at_the_conduction_band_Å3": {"HSE06": -5.5, "DD-r²SCAN": -5.9, "r²SCAN": -6.1}, "slopes_of_the_formation_energy": {"meV_per_%_of_biaxial_strain": {"(0 0 1)": {"HSE06": -162, "DD-r²SCAN": -172, "r²SCAN": -148}}, "meV_per_%_of_strain_under_uniaxial_stress": {"[1 0 0]": {"HSE06": -43, "DD-r²SCAN": -42, "r²SCAN": -36}}}}], "agreement_of_the_methods": "Each of the defect's volumes and slopes has 3 methods. Of the 4 that aren't close to zero, they agree on every sign, and their range is a median 15% of the largest size.", "series_in_HSE06": {"hydrostatic_pressure": {"volume_change_%": [-1.5, 0.0, 1.5], "pressure_GPa": [2.68, 0.0, -2.45], "band_gap_eV": [3.092, 3.032, 2.974], "charge_-2": {"change_in_formation_energy_meV": [14, 0, -38], "mean_distance_from_N_to_its_2_nearest_Ga_Å": [1.895, 1.906, 1.917], "mean_distance_from_an_empty_site_of_Zn_to_its_neighbours_Å": [2.159, 2.192, 2.226]}}, "biaxial_strain_on_(0 0 1)": {"strain_%": [-2.0, -1.0, 0.0, 1.0, 2.0], "stress_GPa": [-5.47, -2.64, 0.0, 2.47, 4.77], "volume_change_per_unit_strain": 0.71, "band_gap_eV": [3.303, 3.166, 3.032, 2.904, 2.783], "rise_of_the_valence_top_beyond_its_mean_slope_meV": [0, 0, 0, -1, -5], "charge_-2": {"change_in_formation_energy_meV": [302, 161, 0, -172, -349], "mean_distance_from_N_to_its_2_nearest_Ga_Å": [1.882, 1.894, 1.906, 1.918, 1.929], "mean_distance_from_an_empty_site_of_Zn_to_its_neighbours_Å": [2.176, 2.184, 2.192, 2.199, 2.207]}}, "uniaxial_stress_along_[1 0 0]": {"strain_%": [-1.0, 0.0, 1.0], "stress_GPa": [-1.73, 0.0, 1.7], "volume_change_per_unit_strain": 0.24, "band_gap_eV": [3.063, 3.032, 3.002], "charge_-2": {"change_in_formation_energy_meV": [42, 0, -46], "mean_distance_from_N_to_its_2_nearest_Ga_Å": [1.903, 1.906, 1.909], "mean_distance_from_an_empty_site_of_Zn_to_its_neighbours_Å": [2.188, 2.192, 2.196]}}}, "run_times": ["HSE06 relaxation and search for lower states of the perfect supercell, in the DFT code (168 atoms): 39 s on one H100.", "HSE06 relaxation and search for lower states, in the DFT code (167 atoms): 34 s on one H200.", "HSE06 relaxations and searches for lower states under strain of the perfect supercell, in the DFT code, 3 runs (168 atoms): 62 to 110 s each on one H200.", "HSE06 relaxations and searches for lower states under strain, in the DFT code (167 atoms): 217 s on one H200.", "DD-r²SCAN relaxation and search for lower states of the perfect supercell, in the DFT code (168 atoms): 48 s on one H200.", "DD-r²SCAN relaxation and search for lower states, in the DFT code (167 atoms): 52 s on one H200.", "r²SCAN relaxation and search for lower states of the perfect supercell, in the DFT code (168 atoms): 88 s on 16 vCPUs (AMD EPYC).", "r²SCAN relaxation and search for lower states, in the DFT code (167 atoms): 131 s on 16 vCPUs (AMD EPYC)."]}